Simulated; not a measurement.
{"material": "P4₂/mnm TaO₂(100) on P2₁/c Mg₃P₂O₈(011)", "family": "metals on semiconductors and insulators", "design": {"substrate": "Mg3P2O8", "film": "TaO2", "fit": 1}, "method": "One abrupt interface between two stoichiometric slabs in vacuum, at 0 K, with the film strained to the substrate. Indices are on the axes of each space group's standard setting. Each crystal was relaxed beforehand in r²SCAN+rVV10 in VASP. The learned potential PET-MAD ranked its faces and endings, and with D3 chose the arrangement, and but for magnetic metals and some other magnets set the film's thinning and inner displacements and each slab's far face, which DFT holds as they are. r²SCAN+rVV10 in our DFT code (PAW, 480 eV, dipole correction) relaxed up to 6 Å on each side of the interface, and the same atoms of each slab alone, for up to three pairs of endings. The values are those of the pair with the highest work of separation less the cost of its two cuts, which is the potential's less what the bare slabs gain in DFT. Band edges are those of the unstrained bulk crystals in HSE06, plus any spin–orbit shift from r²SCAN in VASP, lined up by the atoms' potentials in each slab's middle, and followed to the interface along any field there.", "check_against_measurements": {"summary": "The barriers were compared with published measurements on 249 pairs, whatever face was measured and with a pair's two barriers related by its measured gap, and were 0.45 eV off for electrons and 0.53 for holes (root mean square), with the largest misses on wide gaps. Their differences between two substrates under one metal beat predicting none, though for electrons only narrowly without the gaps of over 5 eV, but those between two metals on one substrate didn't: they were 0.44 eV off against 0.38, though 70% of those measured at 0.2 eV or more had the right sign. The works were compared with those of 62 pairs, mostly from liquid drops on ceramics or glass and then raised by 28% (the median by which the solid metals' calculated surface energies exceed their liquids' measured surface tensions), and were 0.76 J/m² too high on average, most of all on nitrides, SiC and diamond, and their differences were worse than predicting none (1.04 against 0.54 J/m²). The dipole is unchecked. Where two metals' barriers were calculated to differ by 0.65 eV or more, the measured difference was typically a third of that, so a ranking of metals is the calculation's, and may not hold in real contacts. The 25 electron barriers that were calculated at 0.6 eV or less, with 1.5 eV or more for holes, were 0.5 eV too low on average. About a fifth of the library was added after this comparison: most of its magnets, ordered alloys and semimetals, every crystal of over 24 atoms, and those with Pr, Nd or a noble gas. Eleven electron barriers with those metals, seven of them Cr's, were then 0.77 eV off, or 0.43 without Cr on BN, which was 2.2 eV too low. Three more were stopped unfinished.", "properties": {"electron barrier": {"bar": "missed, with an error in a change of substrate of 0.63 eV, against a bar of 0.40 and 1.31 for predicting no change", "least_change_taken_as_resolved": "0.65 eV"}, "hole barrier": {"bar": "missed, with an error in a change of substrate of 0.80 eV, against a bar of 0.40 and 1.71 for predicting no change", "least_change_taken_as_resolved": "0.8 eV"}}, "failed": {"a barrier's change between two metals on one substrate": "an error of 0.44 eV, against a bar of 0.40 and 0.38 for predicting no change", "work of separation": "an error in a change of 1.04 J/m², against a bar of 0.45 and 0.54 for predicting no change"}}, "known_limit": "Against measurements of liquid metals on crystals with a gap, this method's works of separation did worse than predicting no change. They are those of ideal, clean faces, and can be many times the measured ones, above all on diamond, SiC and nitrides.", "warnings": ["Only those faces of Mg₃P₂O₈ that have small cells were tried, so it may have one of lower energy.", "Nothing tests how far the two crystals would react in time, or whether this interface could be grown. Other faces, endings or oxygen contents can give very different values."], "substrate": {"formula": "Mg3P2O8", "space_group": "P2_1/c", "lattice_lengths_A": [5.07, 8.137, 8.786], "face": "(011)", "cells_in_the_ending": 1, "outer_planes_before_relaxing": "O, MgO at 1.0 Å, P at 1.3 Å, O₂ at 1.8 Å", "on_the_relaxed_bare_face": "each element's outermost atom lies at a depth of 0.0 Å for O, 0.9 Å for Mg and 1.2 Å for P", "hse06_gap_eV": 7.24, "r2scan_rvv10_gap_without_spin_orbit_coupling_eV": 5.93, "spin_orbit_coupling_included": false, "bare_ionisation_energy_eV": 9.14, "bare_electron_affinity_eV": 1.9}, "film": {"formula": "TaO2", "space_group": "P4_2/mnm", "lattice_lengths_A": [4.948, 4.948, 2.853], "face": "(100)", "cells_in_the_ending": 1, "outer_planes_before_relaxing": "O, Ta at 1.1 Å, O at 2.1 Å, O at 2.5 Å", "on_the_relaxed_bare_face": "each element's outermost atom lies at a depth of 0.0 Å for O and 1.4 Å for Ta", "note": "The lattice lengths are the unstrained crystal's, and the bare levels the strained film's.", "bare_work_function_eV": 5.03}, "fit": "4 cells of TaO₂(100) on 1 of Mg₃P₂O₈(011), with [010] along [100], in 56.2 Å² and 164 atoms; the film is strained by +3.3% and −3.8% in the plane and −0.3% along its normal", "values": {"electron_barrier_eV": 2.78, "hole_barrier_eV": 4.47, "work_of_separation_J_per_m2": 1.26, "shortest_distance_across_A": 1.98, "interface_dipole_eV": 0.36}, "standard_errors": {}, "definitions": {"electron_barrier_eV": "The substrate's conduction edge less the Fermi level.", "hole_barrier_eV": "The Fermi level less the substrate's valence edge.", "work_of_separation_J_per_m2": "The energy to part the interface into two relaxed slabs, with the film still strained.", "shortest_distance_across_A": "The shortest distance between an atom of the substrate and one of the film.", "interface_dipole_eV": "How far joining raises the film's levels against the substrate's, from where a common vacuum level puts them."}, "search": ["the learned potential PET-MAD, with D3's dispersion, relaxed 32 placings, and has a work of separation of 1.12 J/m² for this one", "Mg₃P₂O₈ ends, before relaxing and in one cell of its face, in O, MgO at 1.0 Å, P at 1.3 Å, O₂ at 1.8 Å", "TaO₂ ends, before relaxing and in one cell of its face, in O, Ta at 1.1 Å, O at 2.1 Å, O at 2.5 Å"], "other_endings": [], "bonding": "shortest distance across 1.98 Å (O–Mg, the film's atom first); contacts within 1.17 times their covalent radii and 0.7 Å of both atoms' shortest: O–Mg 5.3 per nm² at 1.98–2.12 Å, Ta–O 3.6 per nm² at 2.06–2.24 Å", "structure": {"cell_A": [[5.07, 0.0, 0.0], [-0.521, 11.078, 0.0], [0.0, 0.0, 50.4]], "symbols": "O Mg O P O O Mg O O O O P Mg Mg P O O O O Mg O O O P O Mg Mg O P O O O Mg O O O O P Mg Mg P O O O O Mg O O O P O Mg Mg O P O O O Mg O O O O P Mg Mg P O O O O Mg O O O P O Mg Mg O P O O O Mg O O O O P Mg Mg P O O O O Mg O O P O Mg O O Ta O O Ta O O Ta O O Ta O O Ta O O Ta O O Ta O O Ta O O Ta O O Ta O O Ta O O Ta O O Ta O O Ta O O Ta O O Ta O O Ta O O Ta O O Ta O O Ta O", "substrate_atoms": 104, "positions_from_the_learned_potential_A": [[1.07, 3.24, 7.28], [4.54, 2.6, 8.21], [1.57, 5.57, 8.24], [1.59, 4.06, 8.47], [3.04, 3.65, 8.86], [4.35, 0.88, 9.02], [0.91, 6.88, 9.39], [0.62, 3.67, 9.63], [4.2, 6.22, 10.08], [-0.21, 8.54, 10.08], [2.36, 8.02, 10.11], [4.37, 0.79, 10.53], [4.02, 4.17, 10.64], [1.25, 9.69, 10.8], [3.75, 7.59, 10.6], [0.72, 0.41, 11.02], [2.83, 10.84, 11.08], [3.89, 2.12, 11.21], [2.43, 4.83, 11.76], [2.19, 1.36, 11.97], [3.72, 7.57, 12.14], [-0.02, 4.79, 12.44], [1.09, 9.29, 12.74], [1.41, 4.38, 12.82], [1.44, 2.86, 13.01], [3.58, 5.83, 13.19], [4.47, 8.62, 13.61], [2.08, 0.48, 13.81], [1.58, 10.04, 14.01], [1.91, 5.09, 14.11], [2.99, 9.63, 14.41], [4.35, 6.91, 14.64], [1.31, 1.98, 14.8], [0.55, 9.62, 15.07], [4.71, 1.15, 15.59], [0.16, 3.51, 15.68], [2.79, 2.85, 15.75], [4.37, 6.84, 16.17], [4.03, 10.2, 16.18], [1.75, 4.66, 16.18], [4.2, 2.49, 16.19], [0.72, 6.47, 16.61], [3.35, 5.81, 16.67], [3.87, 8.17, 16.77], [2.43, 10.78, 17.28], [2.19, 7.34, 17.55], [4.23, 2.41, 17.72], [-0.01, 10.77, 17.95], [1.6, 4.23, 18.24], [1.41, 10.36, 18.35], [1.43, 8.84, 18.55], [4.11, 0.71, 18.74], [-0.08, 3.51, 19.13], [2.08, 6.46, 19.33], [2.1, 4.94, 19.53], [1.91, 11.07, 19.63], [3.51, 4.53, 19.93], [4.87, 1.81, 20.16], [1.31, 7.96, 20.32], [1.07, 4.52, 20.59], [4.71, 7.13, 21.11], [0.16, 9.49, 21.2], [2.79, 8.83, 21.27], [4.9, 1.74, 21.69], [4.55, 5.1, 21.7], [1.75, 10.64, 21.7], [4.2, 8.46, 21.71], [1.24, 1.37, 22.13], [3.87, 0.71, 22.19], [4.39, 3.07, 22.29], [2.95, 5.68, 22.81], [2.72, 2.24, 23.08], [4.23, 8.39, 23.24], [0.51, 5.67, 23.47], [1.6, 10.21, 23.77], [1.93, 5.26, 23.87], [1.95, 3.74, 24.07], [4.11, 6.69, 24.26], [-0.07, 9.46, 24.68], [2.58, 1.37, 24.87], [2.08, 10.92, 25.05], [2.43, 6.0, 25.14], [3.5, 10.51, 25.44], [-0.19, 7.74, 25.76], [1.83, 2.89, 25.88], [1.07, 10.48, 26.11], [0.09, 2.08, 26.58], [0.66, 4.44, 26.73], [3.28, 3.78, 26.96], [-0.27, 7.73, 27.31], [4.98, 0.04, 27.14], [2.23, 5.62, 27.09], [4.74, 3.39, 27.32], [1.13, 7.38, 27.87], [3.73, 6.73, 27.79], [4.27, 9.09, 27.82], [3.53, 0.63, 28.66], [2.67, 8.3, 28.8], [-0.13, 3.24, 28.81], [1.03, 0.37, 28.7], [2.31, 0.22, 29.46], [1.95, 9.86, 30.03], [-0.07, 1.59, 29.84], [2.05, 1.19, 30.68], [2.83, 10.93, 43.12], [3.61, 1.26, 41.8], [4.43, 11.0, 41.02], [2.2, 1.32, 40.53], [0.62, 10.97, 39.41], [4.98, 1.24, 38.41], [2.04, 10.93, 38.06], [3.59, 1.28, 36.96], [4.27, 10.99, 35.93], [2.16, 1.3, 35.59], [0.53, 11.02, 34.44], [4.68, 1.27, 33.66], [1.88, 10.63, 32.93], [3.19, 1.28, 32.4], [4.43, 0.1, 31.3], [2.96, 8.16, 43.12], [3.22, 9.57, 41.8], [4.56, 8.23, 41.02], [1.8, 9.63, 40.53], [0.75, 8.2, 39.41], [4.59, 9.55, 38.41], [2.17, 8.17, 38.06], [3.2, 9.59, 36.96], [4.38, 8.23, 35.88], [1.75, 9.65, 35.49], [0.72, 8.18, 34.48], [4.56, 9.52, 33.36], [2.04, 8.13, 32.88], [3.18, 9.5, 31.88], [3.58, 8.07, 30.59], [3.09, 5.39, 43.12], [3.35, 6.8, 41.8], [4.69, 5.46, 41.02], [1.94, 6.86, 40.53], [0.88, 5.44, 39.41], [4.72, 6.78, 38.41], [2.3, 5.4, 38.06], [3.33, 6.82, 36.96], [4.51, 5.48, 35.92], [1.96, 6.93, 35.57], [0.88, 5.54, 34.57], [-0.26, 6.75, 33.33], [2.21, 5.47, 33.06], [3.38, 6.82, 32.13], [3.59, 5.4, 30.75], [3.22, 2.62, 43.12], [3.48, 4.03, 41.8], [4.82, 2.69, 41.02], [2.07, 4.09, 40.53], [1.01, 2.67, 39.41], [4.85, 4.01, 38.41], [2.43, 2.63, 38.06], [3.46, 4.05, 36.96], [4.67, 2.71, 35.95], [2.03, 4.06, 35.5], [0.98, 2.55, 34.49], [-0.17, 4.08, 33.55], [2.14, 2.93, 32.87], [3.53, 4.17, 32.21], [4.23, 2.64, 31.34]], "relaxed_positions_A": [[1.07, 3.24, 7.28], [4.54, 2.6, 8.21], [1.57, 5.57, 8.24], [1.59, 4.06, 8.47], [3.04, 3.65, 8.86], [4.35, 0.88, 9.02], [0.91, 6.88, 9.39], [0.62, 3.67, 9.63], [4.2, 6.22, 10.08], [-0.21, 8.54, 10.08], [2.36, 8.02, 10.11], [4.37, 0.79, 10.53], [4.02, 4.17, 10.64], [1.25, 9.69, 10.8], [3.75, 7.59, 10.6], [0.72, 0.41, 11.02], [2.83, 10.84, 11.08], [3.89, 2.12, 11.21], [2.43, 4.83, 11.76], [2.19, 1.36, 11.97], [3.72, 7.57, 12.14], [-0.02, 4.79, 12.44], [1.09, 9.29, 12.74], [1.41, 4.38, 12.82], [1.44, 2.86, 13.01], [3.58, 5.83, 13.19], [4.47, 8.62, 13.61], [2.08, 0.48, 13.81], [1.58, 10.04, 14.01], [1.91, 5.09, 14.11], [2.99, 9.63, 14.41], [4.35, 6.91, 14.64], [1.31, 1.98, 14.8], [0.55, 9.62, 15.07], [4.71, 1.15, 15.59], [0.16, 3.51, 15.68], [2.79, 2.85, 15.75], [4.37, 6.84, 16.17], [4.03, 10.2, 16.18], [1.75, 4.66, 16.18], [4.2, 2.49, 16.19], [0.72, 6.47, 16.61], [3.35, 5.81, 16.67], [3.87, 8.17, 16.77], [2.43, 10.78, 17.28], [2.19, 7.34, 17.55], [4.23, 2.41, 17.72], [-0.01, 10.77, 17.95], [1.6, 4.23, 18.24], [1.41, 10.36, 18.35], [1.43, 8.84, 18.55], [4.11, 0.71, 18.74], [-0.08, 3.51, 19.13], [2.08, 6.46, 19.33], [2.1, 4.94, 19.53], [1.91, 11.07, 19.63], [3.51, 4.53, 19.93], [4.87, 1.81, 20.16], [1.31, 7.96, 20.32], [1.07, 4.52, 20.59], [4.71, 7.13, 21.11], [0.16, 9.49, 21.2], [2.79, 8.83, 21.27], [4.9, 1.74, 21.69], [4.55, 5.1, 21.7], [1.75, 10.64, 21.7], [4.2, 8.46, 21.71], [1.24, 1.37, 22.13], [3.87, 0.71, 22.19], [4.39, 3.07, 22.29], [2.95, 5.68, 22.81], [2.72, 2.24, 23.08], [4.23, 8.39, 23.24], [0.51, 5.67, 23.47], [1.6, 10.21, 23.77], [1.93, 5.26, 23.87], [1.95, 3.74, 24.07], [4.11, 6.69, 24.26], [-0.08, 9.46, 24.7], [2.58, 1.37, 24.87], [2.07, 10.92, 25.05], [2.43, 6.0, 25.14], [3.49, 10.5, 25.44], [-0.18, 7.74, 25.76], [1.84, 2.88, 25.9], [1.05, 10.49, 26.11], [0.09, 2.07, 26.58], [0.66, 4.44, 26.72], [3.29, 3.78, 26.96], [-0.26, 7.72, 27.31], [4.95, 0.04, 27.15], [2.23, 5.62, 27.1], [4.75, 3.39, 27.32], [1.14, 7.38, 27.86], [3.75, 6.72, 27.8], [4.26, 9.08, 27.81], [3.49, 0.65, 28.66], [2.7, 8.27, 28.84], [-0.11, 3.25, 28.8], [0.99, 0.37, 28.7], [2.28, 0.23, 29.46], [1.93, 9.85, 30.02], [-0.11, 1.6, 29.85], [2.01, 1.2, 30.68], [2.81, 11.0, 43.11], [3.59, 1.33, 41.79], [4.41, 11.07, 41.01], [2.18, 1.4, 40.52], [0.6, 11.05, 39.4], [4.96, 1.31, 38.4], [2.02, 11.01, 38.05], [3.57, 1.35, 36.95], [4.27, 11.06, 35.93], [2.17, 1.36, 35.58], [0.52, 11.08, 34.41], [4.61, 1.33, 33.63], [1.85, 10.66, 32.88], [3.12, 1.33, 32.41], [4.4, 0.16, 31.29], [2.94, 8.23, 43.11], [3.2, 9.64, 41.79], [4.54, 8.3, 41.01], [1.78, 9.7, 40.52], [0.73, 8.28, 39.4], [4.57, 9.62, 38.4], [2.15, 8.24, 38.05], [3.18, 9.66, 36.95], [4.36, 8.28, 35.81], [1.77, 9.72, 35.52], [0.72, 8.34, 34.48], [4.51, 9.57, 33.32], [2.06, 8.17, 32.93], [3.17, 9.55, 31.86], [3.64, 8.12, 30.61], [3.07, 5.46, 43.11], [3.33, 6.87, 41.79], [4.67, 5.53, 41.01], [1.92, 6.93, 40.52], [0.86, 5.51, 39.4], [4.7, 6.85, 38.4], [2.28, 5.47, 38.05], [3.31, 6.89, 36.95], [4.52, 5.59, 35.89], [1.9, 7.05, 35.57], [0.91, 5.46, 34.59], [-0.1, 6.78, 33.33], [2.28, 5.58, 33.17], [3.48, 6.91, 32.23], [3.42, 5.54, 30.74], [3.2, 2.7, 43.11], [3.46, 4.1, 41.79], [4.8, 2.76, 41.01], [2.05, 4.16, 40.52], [0.99, 2.74, 39.4], [4.83, 4.08, 38.4], [2.41, 2.7, 38.05], [3.44, 4.12, 36.95], [4.67, 2.79, 35.93], [2.06, 4.02, 35.54], [0.94, 2.63, 34.47], [-0.22, 4.18, 33.47], [2.13, 3.02, 32.85], [3.47, 4.26, 32.12], [4.18, 2.7, 31.3]], "largest_force_eV_per_A": 0.153}, "run_times": ["structure search with the learned potential PET-MAD and D3 (164 atoms): 497 s on 16 vCPUs (AMD EPYC).", "r²SCAN+rVV10 potentials and edges of a bulk crystal in our DFT code (26 atoms): 7 s on 16 vCPUs (AMD EPYC).", "HSE06 band edges of a bulk crystal in our DFT code (26 atoms): 28 s on 16 vCPUs (Intel Xeon).", "r²SCAN+rVV10 relaxation of a slab in our DFT code, 3 runs (60 to 164 atoms): 86 to 1,758 s each on 16 vCPUs (AMD EPYC, Intel Xeon).", "r²SCAN+rVV10 single point of a slab in our DFT code, 3 runs (60 to 164 atoms): 43 to 233 s each on 16 vCPUs (AMD EPYC, Intel Xeon)."]}